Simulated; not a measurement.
{"reaction": "MoOCl4 + Si(OH)2(OSiH3)2 → Mo(OSi(OH)(OSiH3)2)(OH)Cl4", "site": "Si(OH)2(OSiH3)2 stands for a geminal silanol. The surface is silica.", "what": "Addition across Mo=O. It breaks H–O, and makes Mo–O and H–O.", "about": "In area-selective deposition, unwanted growth often starts at a few sites or flaws of the surface that should stay bare. This is one first reaction at such a site, of a precursor, a fragment of one, an inhibitor, a co-reactant or a by-product. The second reactant is a small molecule that stands for one site of a surface, and its other groups only cap the bonds that would go on into the solid. It's free in the gas, so it lacks the solid's stiffness, crowding and neighbouring sites, and a cap that bends round and binds can set a value or a trend. Each molecule is taken as a monomer, though some dimerise, as many of Al's do. The entropies and rates are those of two free molecules, so they don't give a chance of sticking to a surface. The reaction was listed by rule, so the same pair may react faster in another way, and its molecules may never have been made. A complex may be held by a cap, and needn't be the lowest. Formulas show which atoms were joined at the start, and no multiple bonds.", "method": {"program": "PySCF 2.15.1, in Gaussian basis sets with density fitting. Elements beyond Kr have scalar-relativistic core potentials, and lighter ones no relativity.", "search": "The learned potential OrbMol-v2 searched each molecule's shapes, conformers and spins. It sought the path from random guesses with the bonds half made, and by drawing the free molecules together, and followed each saddle down on both sides. Isomers of one complex are taken to interconvert freely.", "structures": "The lowest few forms of each molecule and the lowest path's saddles were relaxed in ωB97X-D3(BJ), in def2-TZVP with def2-SVP on C and H. So were that path's intermediates, and the reactants' complex and the deepest one where the potential binds them by over 34 kJ/mol, in one whole spin. That functional also gave the harmonic vibrations (by finite differences), the dipoles, the Mayer bond orders and the Hirshfeld charges, whose free atoms are spherical, spin-restricted Hartree–Fock ones. A structure that is marked as repeated is ωB97X-V's instead, as are its vibrations.", "energies": "Single points on those structures in def2-TZVPD, with no counterpoise correction. ωB97M-V is the main method, and each molecule has the spin that is lowest in it. Open shells are unrestricted, and so is a singlet saddle, pair's complex or molecule with a partly filled d shell, where ωB97X-D3(BJ) finds that lower. Those states were tested for stability only in that functional, from which the others start. The d⁰ molecules of Cr, Ru and Os were tested too, unless a doubt says otherwise, but are taken as open shells only where all four functionals prefer that by 8 kJ/mol or more, since exact exchange favours it. Other singlet molecules are restricted and untested. r²SCAN has no exact exchange, and usually puts barriers too low. Spin–orbit coupling is left out, but for the levels of free O, OH and halogen atoms, which are from separate first-order PBE0 runs in our DFT code.", "thermal_terms": "Ideal gases at 1 bar, of rigid rotors with unscaled harmonic vibrations, each in one conformer. The entropy of modes under about 100 cm⁻¹ is damped by Grimme's formula. All the methods share these terms.", "rates": "Transition-state theory from the free reactants over each saddle, with Eckart's tunnelling. That is in series with their meeting, as hard spheres 5 Å across, and with the products' parting, by detailed balance with such a meeting (or for a single product, with its falling apart at kT/h). They're forward rates, in the limit of high pressure, with any complex in a steady state. An error of 10 kJ/mol changes one eightfold at 300 °C. The shared entropies' error can be tenfold too, and isn't in the spread."}, "known_errors": ["Against measurements on small molecules, ωB97M-V missed three of our five marks. Its reaction enthalpies are off by 7 kJ/mol on average (8%) in 27 cases with no transition metal, which passed, and by 20 (24%) in 14 with one, which missed. Its 16 rates of abstraction are off threefold on average, which passed. Its 12 other rates are off twentyfold, and their changes between like cases by 106%, which missed. The worst are its only two of transition metals: Ti(NMe2)4 with NH3 is ten million times too slow, for no known reason, and Fe(CO)4 with H2, which changes spin, 20,000 times too fast. Its 20 activation energies are off by 7 kJ/mol (42%), which missed. In that order CCSD(T), which lacks that Ti case, is off by 6%, 16%, elevenfold, eightfold and 21%. Four more cases have no calculated rate. Nearly all the rates are of silanes and germanes, and none is of Mo, W, Ru, Rh or Ir, nor of an exchange between centres, a silylation, an addition to an oxo or a transfer of O.", "In 47 random cases with a rate, most of them small, a separate search from other random starts gave one over ten times higher in 1 (2%), by 300,000 times, and over ten times lower in 2.", "DFT refines only the potential's lowest saddle for a stage, unless that fails. ", "No site's model was checked against a measurement on a surface. So a small difference between two sites may be chance."], "molecules": {"MoOCl4": {"spin": "singlet", "charges_e": ["Mo +0.82"], "dipole_D": 0.01, "symmetry_number": 4}, "Si(OH)2(OSiH3)2": {"spin": "singlet", "reacting_bonds": ["H–O 0.96 Å, order 0.93"], "dipole_D": 1.16, "symmetry_number": 1}, "Mo(OSi(OH)(OSiH3)2)(OH)Cl4": {"search": "This form is from a further search, which started from a like molecule's form. It's 8 kJ/mol under the first search's in ωB97M-V, from which the path was sought.", "spin": "singlet", "reacting_bonds": ["Mo–O 1.79 Å, order 1.16", "H–O 0.97 Å, order 0.92"], "charges_e": ["Mo +0.86"], "dipole_D": 1.5, "symmetry_number": 1}}, "the_parted_bond_in_the_product": "H–O 4.11 Å, order 0.00", "reaction_enthalpy_at_298_K_kJ_mol": {"ωB97M-V": 29.1, "PW6B95-D3(BJ)": 9.0, "PBE0-D3(BJ)": 14.8, "r²SCAN-D4": 3.4, "range": "25.7 kJ/mol, 183% of their mean size", "signs": "agree"}, "of_which_zero_point_kJ_mol": 5.8, "reaction_entropy_at_298_K_J_mol_K": -205.5, "ωB97M-V_reaction_free_energy_at_1_bar_kJ_mol": {"100 °C": 106.0, "200 °C": 126.8, "300 °C": 147.3, "400 °C": 167.6}, "paths": [{"whole_spin": "singlet", "tries": 200, "path": "The lowest found. A lower one may exist.", "stages": [{"repeated": "So it was repeated in ωB97X-V, which gave any structure and vibrations here.", "saddle_between": "the reactants' complex and the product, by descents on the potential, whose saddle is like this one", "imaginary_mode_cm-1": "1177i", "enthalpy_over_the_free_reactants_at_298_K_kJ_mol": {"ωB97M-V": 98.9, "PW6B95-D3(BJ)": 83.2, "PBE0-D3(BJ)": 81.9, "r²SCAN-D4": 66.6, "range": "32.3 kJ/mol, 39% of their mean size", "signs": "agree"}, "of_which_zero_point_kJ_mol": -6.3, "entropy_at_298_K_J_mol_K": -195.7, "parting": ["H–O 1.35 Å, order 0.27"], "forming": ["Mo–O 2.06 Å, order 0.63", "H–O 1.12 Å, order 0.61"], "charge_on_the_first_reactants_atoms_e": 0.08, "structure_Å": "Mo 0.00 0.00 0.00; Cl 0.52 2.16 0.53; Cl 2.10 -0.51 0.84; Cl -0.05 -2.19 -0.63; Cl 0.20 0.56 -2.16; O -1.74 0.16 0.23; O -0.50 -0.42 1.95; H -1.65 -0.11 1.31; Si 0.12 -0.64 3.47; O 1.15 0.55 3.87; H 1.95 0.66 3.34; O -1.13 -0.54 4.49; Si -1.65 0.28 5.82; H -1.84 1.71 5.48; H -2.94 -0.32 6.24; H -0.66 0.15 6.92; O 0.81 -2.09 3.54; Si 0.78 -3.64 2.97; H -0.53 -3.92 2.33; H 1.00 -4.56 4.11; H 1.87 -3.81 1.97"}]}], "rates": {"°C": [100, 200, 300, 400], "log10_rate_constant_cm3_per_molecule_and_s": {"ωB97M-V": [-30.2, -27.4, -25.5, -24.1], "PW6B95-D3(BJ)": [-28.0, -25.6, -24.1, -22.9], "PBE0-D3(BJ)": [-27.8, -25.5, -23.9, -22.8], "r²SCAN-D4": [-25.7, -23.8, -22.5, -21.6], "range": [4.5, 3.6, 3.0, 2.5]}, "ωB97M-V_log10_chance_per_collision": [-20.5, -17.8, -15.9, -14.6], "ωB97M-V_limited_at_300_°C_by": "a saddle", "ωB97M-V_tunnelling_factor_at_the_highest_saddle": [2.7, 1.8, 1.5, 1.3]}, "run_times": ["search over shapes, conformers and spins, with the learned potential OrbMol-v2, 3 runs (6 to 21 atoms): 31 to 196 s each on 4 vCPUs (AMD EPYC, Intel Xeon).", "ωB97X-D3(BJ) relaxations and vibrations, and single points in four functionals, in PySCF, 2 runs (6 to 15 atoms): 326 to 1,181 s each on 8 vCPUs (AMD EPYC).", "ωB97X-D3(BJ) relaxations and vibrations, and single points in four functionals, in PySCF, 2 runs (21 atoms): 3,642 to 7,265 s each on 32 vCPUs (AMD EPYC, Intel Xeon).", "search for a reaction's path, with the learned potential OrbMol-v2, 2 runs (21 atoms): 620 to 762 s each on 16 vCPUs (AMD EPYC).", "ωB97X-D3(BJ) saddle search and vibrations, and single points in four functionals, in PySCF (21 atoms): 3,819 s on 32 vCPUs (AMD EPYC).", "ωB97X-V saddle search and vibrations, and single points in four functionals, in PySCF (21 atoms): 4,343 s on 32 vCPUs (AMD EPYC)."]}